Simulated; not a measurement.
{"subject": "Diffusion of C in place of Si, with one Si vacancy, along the Σ5 (310)[001] symmetric tilt boundary of CoSi2 (fluorite)", "series": ["Vacancies, alone or with a guest, diffusing along the Σ5 (310)[001] symmetric tilt boundary of CoSi2 (fluorite), in which the moving element changes", "Diffusion of C in place of Si, with one Si vacancy, along grain boundaries of CoSi2 (fluorite), in which the boundary changes"], "method": "Plane-wave PAW r²SCAN, at a cutoff of 510 eV, with no spin–orbit coupling, zero-point energy, tunnelling or entropy. The periodic cell has 174 sites and one defect, 8.4 Å from its images. Its size is fixed, as are the atoms at its second boundary, 12.4 Å away. The perfect crystal's cell has 96 sites, and meshes that are about as dense. The perfect crystal's lowest form was also relaxed in r²SCAN in a cell of 324 sites. That changes its lowest energy by -0.16 eV in r²SCAN, and the segregation energies count from there. PBEsol and RPBE take r²SCAN's change. The perfect crystal's barriers are still the smaller cell's. A learned potential proposed the defect's forms and the hops between them, some of several atoms at once, within about 4.5 Å of the boundary. An optimiser of ours then relaxed on r²SCAN's forces the forms that might be lowest, and the forms and saddles of the lowest routes, aiming at 0.03 eV/Å, on 4 k-points and with a Gaussian smearing of 0.25 eV. Those runs had no spin. It passed by those of the host's hops that the potential, corrected by the case's DFT results, put about 0.3 eV or more under their route's top. For some lesser hop it found only a path that stays under the route's top, and no saddle. Hops in which atoms pass from site to site in a ring round the cell, or that take an antisite about half its width from the rest of the defect, were left out. Each relaxed hop was traced from end to end, in steps that move no atom by more than about 1 Å, so a short one may have no points but its ends and its top. No frequencies were calculated. Each energy is a single point on 26 k-points, with a search for lower electronic states, extrapolated from a smearing of 0.15 eV. There the program solves a few k-points and interpolates to the rest, and the search's trials take a coarser mesh. The other methods are such single points on r²SCAN's deciding structures, on 26 k-points, scaled to their own volume of CoSi2: PBEsol (390 eV, lengths × 0.9993) and RPBE (390 eV, lengths × 1.0144). Lengths, charges and moments are r²SCAN's. A route is a chain of hops that carries C on without end, at least partly along the named direction, and its migration barrier is its highest point over that defect's lowest form. A guest and its vacancy or extra atom travel together, within about half the cell's width, so routes on which they part are left out. Of the host's atoms only Si was sent from site to site, so forms and routes with antisites weren't sought, though any that turned up count. They could raise or lower the barrier. Each migration barrier counts from the lowest state in its own cell, so where the boundary binds the mover it can have a higher one than the crystal and still carry more.", "known_errors": "In random cases without a gap, a second search, twice as hard and on another potential, changed the easiest direction's value by 0.03 eV on average (2% of the mean value), and by over 0.1 eV in 4 of 32, and the other direction's by 0.02 eV on average (1% of the mean value), and by over 0.1 eV in 3 of 32. In tests, mostly of metals' grain boundaries, a new search in a cell of about twice the area changed the easiest direction's value by 0.15 eV on average (8% of the mean value), and by over 0.1 eV in 7 of 12, and the other direction's by 0.13 eV on average (6% of the mean value), and by over 0.1 eV in 3 of 11. One ordered boundary or interface at 0 K isn't a real one, which is more disordered and has many routes. ", "lab_check": "Too few measurements could be compared to pass or fail our migration barriers in conducting compounds. The mean error of r²SCAN was 1.56 eV for 3 loosely measured activation energies of guests in films of TiN (205% of their size, with all of ours too high). Such measurements disagree widely, and a film may have open gaps between its grains.", "clean_boundary": {"method": "r²SCAN", "crystal": "fluorite", "sigma": 5, "disorientation_deg": 36.87, "energy_J_m2": 1.29, "excess_volume_A": 0.22, "roomiest_hole_radius_A": 2.49, "roomiest_hole_radius_in_the_bulk_A": 2.3, "repeat_in_coincidence_cells": 2, "found_by": "A search of 6,984 trials on interatomic potentials, ranked by the learned PET-MAD, varied the grains' slide, the boundary's number of atoms and its repeat, at the crystal's composition. r²SCAN relaxed the lowest candidates, and this is the lowest of those that ended soundly, or the simplest that ties with it. Another form lies within 3% of its energy."}, "doubts": ["At the boundary a lone Si vacancy's lowest form has antisites in r²SCAN. Those weren't sought systematically beside the guest, so the pair may be only metastable, and its values don't compare with that vacancy's.", "Some of these results are doubtful; see the notes after them."], "in_the_perfect_crystal": [{"defect": "C in place of Si, with one Si vacancy", "searched": {"PET-MAD": {"starts": 109, "forms": 30, "paths": 305}, "r²SCAN": {"forms": 5, "paths": 3, "further_tops_looked_at": 7}}, "forms": [{"form": "A", "C": {"neighbours_A": {"Co": [1.89, 1.9, 1.92, 1.92], "Si": [2.28, 2.28]}, "next_atom_beyond_those_A": 3.06, "Voronoi_volume_A3": 9.6, "from_the_nearest_Si_site_A": 0.61, "Bader_charge_e": -1.03}, "emptiest_Si_site_before_it_was_emptied": {"neighbours_A": {"Co": [2.3, 2.3, 2.3, 2.3], "Si": [2.66, 2.66, 2.66, 2.66, 2.66, 2.66]}, "next_atom_beyond_those_A": 3.76, "Voronoi_volume_A3": 13.5}, "nearest_atom_to_that_site_now_A": 2.01, "C_to_that_A": 2.49, "host_atoms_well_off_their_sites": 1, "over_the_lowest_form_eV": {"r²SCAN": 0.0}}, {"form": "B", "C": {"neighbours_A": {"Co": [1.85, 1.93, 1.93, 1.94], "Si": [2.28, 2.31]}, "next_atom_beyond_those_A": 3.0, "Voronoi_volume_A3": 9.8, "from_the_nearest_Si_site_A": 0.51, "Bader_charge_e": -1.01}, "emptiest_Si_site_before_it_was_emptied": {"neighbours_A": {"Co": [2.3, 2.3, 2.3, 2.3], "Si": [2.66, 2.66, 2.66, 2.66, 2.66, 2.66]}, "next_atom_beyond_those_A": 3.76, "Voronoi_volume_A3": 13.5}, "nearest_atom_to_that_site_now_A": 2.07, "C_to_that_A": 2.59, "over_the_lowest_form_eV": {"r²SCAN": 0.14}}, {"form": "C", "C": {"neighbours_A": {"Co": [1.84, 1.89, 1.95, 1.95]}, "next_atom_beyond_those_A": 2.29, "Voronoi_volume_A3": 9.4, "from_the_nearest_Si_site_A": 0.62, "Bader_charge_e": -0.97}, "emptiest_Si_site_before_it_was_emptied": {"neighbours_A": {"Co": [2.3, 2.3, 2.3, 2.3], "Si": [2.66, 2.66, 2.66, 2.66, 2.66, 2.66]}, "next_atom_beyond_those_A": 3.76, "Voronoi_volume_A3": 13.5}, "nearest_atom_to_that_site_now_A": 2.17, "C_to_that_A": 4.35, "host_atoms_well_off_their_sites": 1, "over_the_lowest_form_eV": {"r²SCAN": 0.5}}, {"form": "D", "C": {"neighbours_A": {"Co": [1.71, 1.71]}, "next_atom_beyond_those_A": 2.99, "Voronoi_volume_A3": 14.6, "from_the_nearest_Si_site_A": 1.3, "Bader_charge_e": -0.49}, "emptiest_Si_site_before_it_was_emptied": {"neighbours_A": {"Co": [2.3, 2.3, 2.3, 2.3], "Si": [2.66, 2.66, 2.66, 2.66, 2.66, 2.66]}, "next_atom_beyond_those_A": 3.76, "Voronoi_volume_A3": 13.5}, "nearest_atom_to_that_site_now_A": 1.36, "C_to_that_A": 1.36, "over_the_lowest_form_eV": {"r²SCAN": 1.38}}], "main_hops": [{"hop": 1, "between_forms": ["B", "D"], "atoms_that_move_A": [["C", 1.28]], "C_at_the_top": {"neighbours_A": {"Co": [1.71, 1.71]}, "next_atom_beyond_those_A": 2.99, "Voronoi_volume_A3": 14.6, "Bader_charge_e": -0.49}, "top": "Its higher end, as no barrier was found between the two.", "top_over_its_two_ends_eV": {"r²SCAN": [1.24, 0.0]}, "top_over_the_lowest_form_eV": {"r²SCAN": 1.38}}, {"hop": 2, "between_forms": ["one that isn't listed", "C"], "atoms_that_move_A": [["Si", 2.64]], "Si_at_the_top": {"neighbours_A": {"Co": [2.23, 2.34]}, "next_atom_beyond_those_A": 2.61, "Voronoi_volume_A3": 16.0, "Bader_charge_e": 0.21}, "top_over_the_lowest_form_eV": {"r²SCAN": 1.49}}, {"hop": 3, "between_forms": ["C", "B"], "atoms_that_move_A": [["Si", 2.54]], "Si_at_the_top": {"neighbours_A": {"Co": [2.17, 2.17]}, "next_atom_beyond_those_A": 2.53, "Voronoi_volume_A3": 15.8, "Bader_charge_e": 0.55}, "top_over_its_two_ends_eV": {"r²SCAN": [1.03, 1.39]}, "top_over_the_lowest_form_eV": {"r²SCAN": 1.53}}], "lowest_route_in_any_direction": {"hops_in_a_repeat": 18, "repeat_A": 5.32, "highest_hop": 3, "migration_barrier_eV": {"r²SCAN": 1.53, "PBEsol": 1.37, "RPBE": 1.31}}}], "at_the_boundary": [{"defect": "C in place of Si, with one Si vacancy", "searched": {"PET-MAD": {"starts": 692, "forms": 662, "paths": 462}, "r²SCAN": {"forms": 59, "paths": 39, "further_tops_looked_at": 13}}, "forms": [{"form": "A", "C": {"height_A": 0.04, "neighbours_A": {"Si": [1.9, 1.9, 1.91], "Co": [2.19, 2.29]}, "next_atom_beyond_those_A": 3.26, "Voronoi_volume_A3": 11.3, "from_the_nearest_Si_site_A": 1.74, "Bader_charge_e": -2.38, "moment_muB": -0.01}, "emptiest_Si_site_before_it_was_emptied": {"height_A": 0.02, "neighbours_A": {"Co": [2.24, 2.26, 2.27], "Si": [2.42, 2.46, 2.46, 2.66]}, "next_atom_beyond_those_A": 2.93, "Voronoi_volume_A3": 13.5}, "nearest_atom_to_that_site_now_A": 2.14, "C_to_that_A": 2.14, "host_atoms_well_off_their_sites": 1, "over_the_lowest_form_eV": {"r²SCAN": 0.0}}, {"form": "B", "C": {"height_A": 1.35, "neighbours_A": {"Si": [2.03, 2.04, 2.08, 2.09], "Co": [2.12]}, "next_atom_beyond_those_A": 2.91, "Voronoi_volume_A3": 11.4, "from_the_nearest_Si_site_A": 0.4, "Bader_charge_e": -2.28}, "emptiest_Si_site_before_it_was_emptied": {"height_A": 0.02, "neighbours_A": {"Co": [2.24, 2.26, 2.27], "Si": [2.42, 2.46, 2.46, 2.66]}, "next_atom_beyond_those_A": 2.93, "Voronoi_volume_A3": 13.5}, "nearest_atom_to_that_site_now_A": 2.16, "C_to_that_A": 3.67, "over_the_lowest_form_eV": {"r²SCAN": 0.07}}, {"form": "C", "C": {"height_A": 0.0, "neighbours_A": {"Si": [1.88, 1.9, 1.98], "Co": [2.08, 2.13]}, "next_atom_beyond_those_A": 3.25, "Voronoi_volume_A3": 11.6, "from_the_nearest_Si_site_A": 1.86, "Bader_charge_e": -2.31, "moment_muB": 0.0}, "emptiest_Si_site_before_it_was_emptied": {"height_A": 0.02, "neighbours_A": {"Co": [2.24, 2.26, 2.27], "Si": [2.42, 2.46, 2.46, 2.66]}, "next_atom_beyond_those_A": 2.93, "Voronoi_volume_A3": 13.5}, "nearest_atom_to_that_site_now_A": 1.96, "C_to_that_A": 1.96, "over_the_lowest_form_eV": {"r²SCAN": 0.27}}, {"form": "D", "C": {"height_A": 0.02, "neighbours_A": {"Si": [2.02, 2.09, 2.14], "Co": [2.06, 2.06, 2.11]}, "next_atom_beyond_those_A": 2.88, "Voronoi_volume_A3": 10.3, "from_the_nearest_Si_site_A": 0.33, "Bader_charge_e": -1.76}, "emptiest_Si_site_before_it_was_emptied": {"height_A": 0.96, "neighbours_A": {"Co": [2.18], "Si": [2.39, 2.44, 2.46, 2.51, 2.67, 2.7]}, "next_atom_beyond_those_A": 3.3, "Voronoi_volume_A3": 15.0}, "nearest_atom_to_that_site_now_A": 2.05, "C_to_that_A": 3.84, "host_atoms_well_off_their_sites": 1, "over_the_lowest_form_eV": {"r²SCAN": 0.93}}, {"form": "E", "C": {"height_A": 1.17, "neighbours_A": {"Co": [1.78, 1.8, 1.84], "Si": [1.99]}, "next_atom_beyond_those_A": 3.09, "Voronoi_volume_A3": 11.6, "from_the_nearest_Si_site_A": 1.3, "Bader_charge_e": -1.18}, "emptiest_Si_site_before_it_was_emptied": {"height_A": 1.31, "neighbours_A": {"Co": [2.23, 2.23, 2.28, 2.3], "Si": [2.5, 2.53, 2.54, 2.62, 2.78]}, "next_atom_beyond_those_A": 3.38, "Voronoi_volume_A3": 12.8}, "nearest_atom_to_that_site_now_A": 2.04, "C_to_that_A": 2.72, "over_the_lowest_form_eV": {"r²SCAN": 2.22}}, {"form": "F", "C": {"height_A": 1.09, "neighbours_A": {"Co": [1.93, 2.06, 2.06, 2.1], "Si": [2.13, 2.22]}, "next_atom_beyond_those_A": 2.69, "Voronoi_volume_A3": 10.3, "from_the_nearest_Si_site_A": 0.29, "Bader_charge_e": -1.22, "moment_muB": 0.0}, "emptiest_Si_site_before_it_was_emptied": {"height_A": 0.07, "neighbours_A": {"Co": [2.33, 2.35, 2.37, 2.4], "Si": [2.46, 2.58, 2.67, 2.9, 2.9, 2.95]}, "next_atom_beyond_those_A": 3.34, "Voronoi_volume_A3": 13.3}, "nearest_atom_to_that_site_now_A": 2.27, "C_to_that_A": 3.24, "over_the_lowest_form_eV": {"r²SCAN": 2.39}}, {"form": "G", "C": {"height_A": 1.78, "neighbours_A": {"Co": [1.8, 1.84, 1.85], "Si": [2.04]}, "next_atom_beyond_those_A": 2.5, "Voronoi_volume_A3": 10.5, "from_the_nearest_Si_site_A": 0.76, "Bader_charge_e": -1.11}, "emptiest_Si_site_before_it_was_emptied": {"height_A": 0.07, "neighbours_A": {"Co": [2.33, 2.35, 2.37, 2.4], "Si": [2.46, 2.58, 2.67, 2.9, 2.9, 2.95]}, "next_atom_beyond_those_A": 3.34, "Voronoi_volume_A3": 13.3}, "nearest_atom_to_that_site_now_A": 2.25, "C_to_that_A": 3.07, "over_the_lowest_form_eV": {"r²SCAN": 2.54}}, {"form": "H", "C": {"height_A": 1.41, "neighbours_A": {"Co": [1.81, 1.96, 1.97, 1.97], "Si": [2.07]}, "next_atom_beyond_those_A": 2.56, "Voronoi_volume_A3": 9.5, "from_the_nearest_Si_site_A": 0.43, "Bader_charge_e": -1.13, "moment_muB": -0.03}, "emptiest_Si_site_before_it_was_emptied": {"height_A": 1.14, "neighbours_A": {"Co": [2.28, 2.3, 2.35, 2.5], "Si": [2.5, 2.59, 2.6, 2.6, 2.63, 2.9]}, "next_atom_beyond_those_A": 3.51, "Voronoi_volume_A3": 13.5}, "nearest_atom_to_that_site_now_A": 1.67, "C_to_that_A": 2.63, "host_atoms_well_off_their_sites": 1, "over_the_lowest_form_eV": {"r²SCAN": 2.63}}], "main_hops": [{"hop": 1, "between_forms": ["one that isn't listed", "one that isn't listed"], "atoms_that_move_A": [["Co", 2.62], ["Si", 2.35]], "Co_at_the_top": {"height_A": 0.19, "neighbours_A": {"Si": [2.28, 2.29, 2.41]}, "next_atom_beyond_those_A": 2.68, "Voronoi_volume_A3": 15.6, "Bader_charge_e": -0.01, "moment_muB": 1.18}, "top_over_the_lowest_form_eV": {"r²SCAN": 1.92}}, {"hop": 2, "between_forms": ["one that isn't listed", "one that isn't listed"], "atoms_that_move_A": [["Si", 2.0]], "Si_at_the_top": {"height_A": 0.09, "neighbours_A": {"Co": [2.14, 2.15]}, "next_atom_beyond_those_A": 2.87, "Voronoi_volume_A3": 18.1, "Bader_charge_e": 0.62, "moment_muB": 0.0}, "top_over_the_lowest_form_eV": {"r²SCAN": 2.03}}, {"hop": 3, "between_forms": ["C", "D"], "atoms_that_move_A": [["C", 2.19]], "C_at_the_top": {"height_A": 0.46, "neighbours_A": {"Co": [1.87], "Si": [1.97, 1.98, 2.11]}, "next_atom_beyond_those_A": 2.68, "Voronoi_volume_A3": 11.3, "Bader_charge_e": -1.87}, "top_over_its_two_ends_eV": {"r²SCAN": [1.82, 1.15]}, "top_over_the_lowest_form_eV": {"r²SCAN": 2.08}}, {"hop": 4, "between_forms": ["G", "E"], "atoms_that_move_A": [["C", 2.21]], "C_at_the_top": {"height_A": 1.55, "neighbours_A": {"Co": [1.81, 1.82, 2.0], "Si": [1.93]}, "next_atom_beyond_those_A": 2.36, "Voronoi_volume_A3": 10.7, "Bader_charge_e": -1.37}, "top_over_its_two_ends_eV": {"r²SCAN": [0.56, 0.88]}, "top_over_the_lowest_form_eV": {"r²SCAN": 3.11}}, {"hop": 5, "between_forms": ["H", "F"], "atoms_that_move_A": [["Si", 2.85]], "Si_at_the_top": {"height_A": 0.25, "neighbours_A": {"Co": [2.1, 2.13, 2.33], "C": [2.17]}, "next_atom_beyond_those_A": 2.71, "Voronoi_volume_A3": 15.5, "Bader_charge_e": 0.99}, "top_over_its_two_ends_eV": {"r²SCAN": [1.08, 1.31]}, "top_over_the_lowest_form_eV": {"r²SCAN": 3.71}}], "lowest_route_along_[001]": {"hops_in_a_repeat": 22, "repeat_A": {"[001]": 10.63, "[1-30]": 0.0}, "highest_hop": 3, "migration_barrier_eV": {"r²SCAN": 2.08, "PBEsol": 1.99, "RPBE": 1.88}}, "lowest_route_along_[1-30]": {"hops_in_a_repeat": 20, "repeat_A": {"[001]": 0.0, "[1-30]": 8.41}, "highest_hop": 5, "migration_barrier_eV": {"r²SCAN": 3.71, "PBEsol": 3.29, "RPBE": 3.27}}}], "result": {"in the perfect crystal": {"migration_barrier_eV": {"r²SCAN": 1.53, "PBEsol": 1.37, "RPBE": 1.31}}, "along [001]": {"migration_barrier_eV": {"r²SCAN": 2.08, "PBEsol": 1.99, "RPBE": 1.88}}, "along [1-30]": {"migration_barrier_eV": {"r²SCAN": 3.71, "PBEsol": 3.29, "RPBE": 3.27}}, "segregation_energy_eV_negative_if_bound": {"r²SCAN": -2.75, "PBEsol": -2.44, "RPBE": -2.28}, "easiest_top_over_the_lowest_state_in_the_perfect_crystal_eV": {"r²SCAN": -0.67, "PBEsol": -0.45, "RPBE": -0.4}, "easiest_direction_less_the_perfect_crystal_eV": {"r²SCAN": 0.55, "PBEsol": 0.63, "RPBE": 0.57}, "agreement": "The methods agree on the sign. In r²SCAN, PBEsol and RPBE the migration barrier is higher along the boundary. They span 0.08 eV, or 13% of the largest.", "with_the_segregation_energy_counted": {"about": "That difference plus the segregation energy is the change in the activation energy of the flux that this defect carries, while it's dilute and in equilibrium with the perfect crystal. A strongly bound one soon fills its sites, and then gains less. Another defect may carry more.", "easiest_direction_less_the_perfect_crystal_eV": {"r²SCAN": -2.2, "PBEsol": -1.82, "RPBE": -1.71}, "agreement": "The methods agree on the sign. In r²SCAN, PBEsol and RPBE that flux has a lower activation energy along the boundary. They span 0.49 eV, or 22% of the largest."}, "log10_rates": {"about": "The common logarithm of (kT/h) exp(−E/kT), per second, with that migration barrier as E. The prefactor is assumed, and entropies and correlation are left out, so it may be off by a few powers of ten. It's for a defect that is already there.", "at_100_C": {"easiest direction": {"r²SCAN": -15.2, "PBEsol": -14.0, "RPBE": -12.5, "spread": 2.7}, "perfect crystal": {"r²SCAN": -7.8, "PBEsol": -5.6, "RPBE": -4.8, "spread": 3.0}}, "at_400_C": {"easiest direction": {"r²SCAN": -2.4, "PBEsol": -1.8, "RPBE": -0.9, "spread": 1.5}, "perfect crystal": {"r²SCAN": 1.7, "PBEsol": 2.9, "RPBE": 3.3, "spread": 1.6}}}}, "structures": {"of": "C in place of Si, with one Si vacancy, at the boundary, relaxed in r²SCAN", "cell_A": [[10.6311, 0.0, 0.0], [0.0, 8.4046, 0.0], [0.0, 0.0, 24.8159]], "boundary_at_z_A": 12.41, "symbols": "Co Co Co Co Co Co Co Co Co Co Si Si Si Si Si Si Si Si Si Si Si Si Si Si Si Si Si Si Si Si Co Co Co Co Co Co Co Co Co Co Co Co Co Co Co Co Co Co Co Co Co Co Co Co Co Co Co Co Co Co Co Co Co Co Co Co Co Co Co Co Co Co Co Co Co Co Co Co Si Si Si Si Si Si Si Si Si Si Si Si Si Si Si Si Si Si Si Si Si Si Si Si Si Si Si Si Si Si Si Si Si Si Si Si Si Si Si Si Si Si Si Si Si Si Si Si Si Si Si Si Si Si Si Si Si Si Si Si Si Si Si Si Si Si Si Si Si Si Si Si Si Si Si Si Si Si Si Si Si Si Si Si Si Si Si Si Si Si Si Si Si Si C", "lowest_form_A": [[2.72, 0.79, 0.03], [8.02, 0.85, 0.06], [5.47, 6.51, 1.22], [7.83, 4.4, 1.83], [2.63, 4.32, 1.97], [8.08, 4.06, 22.85], [5.45, 6.57, 23.54], [0.08, 6.29, 23.7], [10.61, 3.74, 24.37], [4.04, 4.79, 24.64], [3.66, 7.07, 0.01], [0.06, 6.96, 0.96], [9.3, 2.71, 1.14], [1.3, 2.67, 1.15], [3.94, 2.69, 1.15], [6.72, 2.5, 1.17], [1.42, 0.26, 1.95], [9.24, 0.24, 1.96], [4.04, 0.05, 1.97], [6.64, 0.03, 1.98], [1.36, 8.12, 22.98], [9.35, 8.11, 22.99], [9.25, 2.19, 23.51], [1.4, 2.17, 23.52], [6.73, 2.35, 23.58], [3.94, 2.54, 23.59], [6.38, 4.64, 24.62], [8.87, 5.31, 24.75], [1.8, 5.15, 24.79], [7.25, 7.15, 24.79], [5.32, 1.77, 2.73], [10.61, 1.85, 2.81], [2.66, 7.7, 3.65], [8.0, 7.72, 3.68], [10.61, 5.16, 4.47], [5.31, 5.13, 4.58], [7.96, 2.64, 5.33], [2.67, 2.62, 5.37], [10.65, 0.12, 6.18], [5.3, 0.11, 6.24], [2.67, 5.96, 7.06], [8.0, 6.01, 7.05], [0.01, 3.49, 7.89], [5.32, 3.45, 7.96], [2.59, 0.9, 8.85], [7.99, 0.92, 8.79], [0.08, 7.03, 9.59], [5.32, 6.7, 9.65], [8.21, 4.3, 10.38], [2.52, 4.13, 10.59], [5.39, 1.8, 11.17], [9.74, 1.27, 12.51], [0.18, 4.61, 12.28], [6.58, 3.68, 12.32], [8.03, 7.56, 12.4], [2.73, 7.57, 12.38], [5.36, 1.74, 13.58], [2.56, 4.04, 14.15], [8.09, 4.22, 14.42], [5.29, 6.62, 15.11], [0.08, 6.88, 15.15], [7.96, 0.77, 16.0], [2.57, 0.76, 15.91], [-0.01, 3.32, 16.79], [5.29, 3.3, 16.85], [2.68, 5.8, 17.7], [7.96, 5.84, 17.73], [0.01, 8.33, 18.57], [5.29, 8.32, 18.55], [7.95, 2.43, 19.4], [2.66, 2.41, 19.38], [10.61, 4.9, 20.19], [5.31, 4.93, 20.3], [8.02, 7.5, 21.14], [2.67, 7.47, 21.15], [10.63, 1.38, 21.95], [5.31, 1.64, 22.02], [2.45, 4.05, 22.76], [9.27, 5.99, 2.8], [1.35, 5.98, 2.83], [3.98, 5.96, 2.89], [6.68, 6.0, 3.01], [9.24, 3.52, 3.62], [6.62, 3.47, 3.67], [1.36, 3.49, 3.68], [3.98, 3.46, 3.68], [1.32, 0.97, 4.5], [4.01, 0.96, 4.51], [6.62, 0.95, 4.52], [9.32, 0.99, 4.52], [1.34, 6.83, 5.34], [3.98, 6.84, 5.37], [9.31, 6.85, 5.36], [6.65, 6.85, 5.39], [1.32, 4.32, 6.17], [9.3, 4.31, 6.18], [4.0, 4.28, 6.23], [6.64, 4.3, 6.25], [9.29, 1.8, 7.04], [1.35, 1.78, 7.04], [3.96, 1.77, 7.1], [6.67, 1.78, 7.07], [1.36, 7.66, 7.81], [9.32, 7.69, 7.86], [4.0, 7.66, 7.96], [6.63, 7.65, 7.92], [9.38, 5.23, 8.69], [1.34, 5.16, 8.74], [6.72, 5.11, 8.72], [3.94, 5.08, 8.76], [9.35, 2.56, 9.57], [3.98, 2.59, 9.59], [1.3, 2.61, 9.5], [6.72, 2.71, 9.65], [4.03, 0.09, 10.51], [6.63, 0.01, 10.41], [9.26, 0.14, 10.54], [1.4, 0.16, 10.64], [1.4, 6.07, 11.11], [9.38, 6.06, 11.14], [3.93, 5.92, 11.18], [6.76, 5.84, 11.19], [8.84, 3.35, 12.43], [4.16, 3.59, 12.34], [7.3, 1.37, 12.4], [12.26, 2.79, 12.38], [1.39, 5.96, 13.6], [9.36, 5.9, 13.6], [6.73, 5.77, 13.57], [3.91, 5.86, 13.57], [9.22, 8.37, 14.3], [1.35, 8.48, 14.08], [6.59, 8.33, 14.35], [4.02, 8.41, 14.26], [1.33, 2.5, 15.22], [9.31, 2.4, 15.07], [6.69, 2.55, 15.18], [3.96, 2.47, 15.2], [1.34, 5.02, 16.0], [3.95, 4.95, 16.0], [9.34, 5.08, 16.06], [6.65, 4.99, 16.07], [9.29, 7.52, 16.89], [6.61, 7.49, 16.85], [3.98, 7.51, 16.82], [1.36, 7.49, 16.94], [9.29, 1.62, 17.69], [6.63, 1.61, 17.7], [1.32, 1.61, 17.69], [3.96, 1.58, 17.67], [9.27, 4.1, 18.51], [1.33, 4.1, 18.52], [6.63, 4.13, 18.56], [3.99, 4.12, 18.58], [1.34, 6.62, 19.41], [9.31, 6.64, 19.41], [6.64, 6.65, 19.44], [3.98, 6.62, 19.43], [9.28, 0.75, 20.2], [1.36, 0.71, 20.23], [6.62, 0.75, 20.25], [4.0, 0.76, 20.27], [1.28, 3.18, 21.04], [9.32, 3.2, 21.07], [3.92, 3.27, 21.08], [6.68, 3.27, 21.1], [1.32, 5.76, 21.83], [6.74, 5.73, 21.88], [9.33, 5.74, 21.9], [3.95, 5.68, 22.04], [6.65, 8.33, 22.74], [4.03, 8.32, 22.77], [1.27, 0.93, 12.37]], "top_of_the_easiest_route_A": [[2.72, 0.79, 0.03], [8.02, 0.85, 0.06], [5.47, 6.51, 1.22], [7.83, 4.4, 1.83], [2.63, 4.32, 1.97], [8.08, 4.06, 22.85], [5.45, 6.57, 23.54], [0.08, 6.29, 23.7], [10.61, 3.74, 24.37], [4.04, 4.79, 24.64], [3.66, 7.07, 0.01], [0.06, 6.96, 0.96], [9.3, 2.71, 1.14], [1.3, 2.67, 1.15], [3.94, 2.69, 1.15], [6.72, 2.5, 1.17], [1.42, 0.26, 1.95], [9.24, 0.24, 1.96], [4.04, 0.05, 1.97], [6.64, 0.03, 1.98], [1.36, 8.12, 22.98], [9.35, 8.11, 22.99], [9.25, 2.19, 23.51], [1.4, 2.17, 23.52], [6.73, 2.35, 23.58], [3.94, 2.54, 23.59], [6.38, 4.64, 24.62], [8.87, 5.31, 24.75], [1.8, 5.15, 24.79], [7.25, 7.15, 24.79], [5.32, 1.78, 2.72], [10.6, 1.86, 2.8], [2.66, 7.72, 3.64], [8.0, 7.73, 3.68], [10.6, 5.2, 4.46], [5.31, 5.16, 4.57], [7.95, 2.68, 5.33], [2.66, 2.65, 5.35], [10.62, 0.15, 6.16], [5.3, 0.16, 6.22], [2.66, 6.01, 7.05], [7.98, 6.07, 7.07], [0.0, 3.54, 7.86], [5.32, 3.53, 7.93], [2.57, 0.93, 8.74], [7.95, 0.98, 8.8], [0.11, 7.06, 9.6], [5.25, 6.85, 9.71], [8.16, 4.42, 10.36], [2.59, 4.23, 10.53], [5.25, 1.89, 11.17], [10.53, 2.07, 11.3], [0.11, 4.55, 12.19], [6.58, 3.67, 12.24], [8.04, 7.65, 12.46], [2.55, 7.56, 12.61], [5.25, 1.84, 13.61], [2.67, 3.92, 14.14], [8.07, 4.07, 14.36], [5.31, 6.59, 15.1], [0.01, 6.64, 15.24], [7.95, 0.7, 16.01], [2.66, 0.69, 16.07], [0.03, 3.2, 16.77], [5.31, 3.27, 16.91], [2.68, 5.74, 17.7], [7.96, 5.76, 17.74], [0.0, 8.27, 18.58], [5.32, 8.26, 18.59], [7.97, 2.39, 19.41], [2.66, 2.37, 19.42], [10.62, 4.87, 20.18], [5.31, 4.9, 20.33], [8.03, 7.47, 21.15], [2.67, 7.44, 21.16], [10.63, 1.37, 21.95], [5.32, 1.63, 22.03], [2.45, 4.04, 22.77], [9.26, 6.0, 2.78], [1.36, 6.0, 2.82], [3.98, 5.97, 2.88], [6.68, 6.01, 3.01], [9.24, 3.54, 3.62], [6.62, 3.49, 3.66], [1.34, 3.51, 3.67], [3.99, 3.48, 3.67], [1.32, 0.99, 4.49], [4.0, 0.98, 4.5], [6.62, 0.98, 4.52], [9.3, 1.02, 4.51], [1.32, 6.86, 5.33], [3.98, 6.87, 5.36], [9.3, 6.88, 5.36], [6.64, 6.88, 5.39], [1.32, 4.36, 6.15], [9.29, 4.37, 6.18], [3.98, 4.32, 6.22], [6.65, 4.36, 6.24], [9.28, 1.84, 7.04], [1.31, 1.84, 7.01], [3.96, 1.82, 7.06], [6.64, 1.84, 7.07], [1.33, 7.7, 7.78], [9.32, 7.76, 7.9], [3.98, 7.7, 7.89], [6.6, 7.71, 7.93], [9.38, 5.28, 8.69], [1.34, 5.2, 8.73], [6.67, 5.21, 8.73], [3.94, 5.16, 8.76], [9.29, 2.67, 9.48], [3.93, 2.67, 9.48], [1.27, 2.68, 9.54], [6.67, 2.78, 9.65], [3.96, 0.26, 10.4], [6.61, 0.11, 10.41], [9.3, 0.25, 10.58], [1.3, 0.36, 10.67], [1.38, 6.1, 11.16], [9.36, 6.15, 11.15], [3.86, 6.03, 11.22], [6.73, 5.94, 11.2], [4.24, 3.8, 12.29], [2.0, 2.6, 12.22], [8.82, 3.25, 12.34], [7.08, 1.37, 12.42], [1.33, 5.78, 13.63], [9.33, 5.81, 13.59], [6.72, 5.71, 13.57], [3.86, 5.88, 13.61], [9.3, 8.29, 14.34], [1.31, 8.31, 14.39], [6.58, 8.33, 14.34], [4.0, 8.4, 14.34], [1.35, 2.33, 15.14], [9.28, 2.36, 15.21], [6.65, 2.46, 15.25], [3.95, 2.4, 15.34], [1.37, 4.89, 16.01], [3.98, 4.91, 16.02], [9.3, 4.93, 16.07], [6.66, 4.93, 16.06], [9.28, 7.44, 16.9], [6.62, 7.43, 16.87], [4.02, 7.43, 16.88], [1.35, 7.42, 16.91], [9.3, 1.55, 17.71], [6.64, 1.56, 17.73], [1.34, 1.54, 17.73], [4.0, 1.54, 17.75], [9.31, 4.04, 18.5], [1.34, 4.04, 18.52], [6.64, 4.09, 18.6], [3.99, 4.07, 18.62], [1.35, 6.58, 19.41], [9.3, 6.59, 19.41], [6.66, 6.59, 19.46], [3.99, 6.58, 19.45], [9.3, 0.71, 20.22], [1.36, 0.67, 20.24], [6.64, 0.72, 20.27], [4.01, 0.72, 20.29], [1.28, 3.16, 21.06], [9.33, 3.18, 21.08], [3.92, 3.24, 21.1], [6.7, 3.24, 21.11], [1.31, 5.74, 21.84], [6.74, 5.71, 21.89], [9.34, 5.72, 21.9], [3.95, 5.66, 22.05], [6.66, 8.32, 22.75], [4.03, 8.32, 22.78], [2.9, 0.88, 11.95]]}, "notes_on_the_results": {"doubts": ["For C in place of Si, with one Si vacancy, at the boundary: its route along [001] passes a form with an atom on another element's site, and such routes weren't sought systematically.", "For C in place of Si, with one Si vacancy, at the boundary: its route along [1-30] passes a form with an atom on another element's site, and such routes weren't sought systematically."]}, "run_times": ["search for forms and paths on the learned potential PET-MAD, 2 runs (173 atoms): 82 to 12,942 s each on 16 vCPUs (AMD EPYC, AMD EPYC 9755).", "r²SCAN relaxations of forms, paths and saddles in the DFT code, 18 runs (173 atoms): 24 to 219 s each on one H100.", "force constants on the learned potential PET-MAD, from which DFT's optimiser starts, 16 runs (173 atoms): 52 to 427 s each on 8 vCPUs (AMD EPYC, AMD EPYC 9755, Intel Xeon).", "search for forms and paths on the learned potential PET-MAD, 16 runs (95 to 173 atoms): 4 to 3,120 s each on 8 vCPUs (AMD EPYC, AMD EPYC 9755, Intel Xeon).", "r²SCAN single point, with a search for lower electronic states, in the DFT code, 15 runs (173 to 324 atoms): 45 to 120 s each on one H100.", "PBEsol stresses of the perfect crystal, for its lattice, in the DFT code (3 atoms): 6 s on 16 vCPUs (AMD EPYC).", "PBEsol single point, with a search for lower electronic states, in the DFT code, 4 runs (173 atoms): 20 to 33 s each on one H100.", "RPBE stresses of the perfect crystal, for its lattice, in the DFT code (3 atoms): 6 s on 16 vCPUs (AMD EPYC).", "RPBE single point, with a search for lower electronic states, in the DFT code, 4 runs (173 atoms): 22 to 30 s each on one H100.", "r²SCAN single point, with a search for lower electronic states, in the DFT code (174 atoms): 42 s on one H200.", "PBEsol single point, with a search for lower electronic states, in the DFT code (174 atoms): 25 s on one H200.", "RPBE single point, with a search for lower electronic states, in the DFT code (174 atoms): 19 s on one H200.", "r²SCAN relaxations of forms, paths and saddles in the DFT code, 9 runs (95 atoms): 313 to 1,087 s each on 8 vCPUs (AMD EPYC, AMD EPYC 9755, Intel Xeon, Intel Xeon Platinum 8259CL).", "r²SCAN single point, with a search for lower electronic states, in the DFT code, 8 runs (95 to 96 atoms): 340 to 877 s each on 8 vCPUs (AMD EPYC, AMD EPYC 9755, Intel Xeon).", "PBEsol single point, with a search for lower electronic states, in the DFT code, 4 runs (95 to 96 atoms): 149 to 265 s each on 8 vCPUs (AMD EPYC, AMD EPYC 9755).", "RPBE single point, with a search for lower electronic states, in the DFT code, 4 runs (95 to 96 atoms): 137 to 241 s each on 8 vCPUs (AMD EPYC).", "r²SCAN relaxation (95 atoms): 92 s on 8 vCPUs (AMD EPYC 9755).", "r²SCAN relaxation (323 atoms): 13 s on one H100."]}